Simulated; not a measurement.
{"material": "I4/mmm K₂HgO₂(001) on Pnma SrCaSi(001)", "family": "junctions of semiconductors and insulators", "design": {"substrate": "SrCaSi", "film": "K2HgO2", "fit": 1}, "method": "One abrupt interface between two stoichiometric slabs in vacuum, at 0 K, with the film strained to the substrate. Indices are on the axes of each space group's standard setting. Each crystal was relaxed beforehand in r²SCAN+rVV10 in VASP. The learned potential PET-MAD ranked its faces and endings, and with D3 chose the arrangement, and but for magnetic metals and some other magnets set the film's thinning and inner displacements and each slab's far face, which DFT holds as they are. r²SCAN+rVV10 in our DFT code (PAW, 480 eV, dipole correction) relaxed up to 6 Å on each side of the interface, and the same atoms of each slab alone, for up to three pairs of endings. The values are those of the pair with the highest work of separation less the cost of its two cuts, which is the potential's less what the bare slabs gain in DFT. Band edges are those of the unstrained bulk crystals in HSE06, plus any spin–orbit shift from r²SCAN in VASP, lined up by the atoms' potentials in each slab's middle, and followed to the interface along any field there.", "check_against_measurements": {"summary": "The valence offsets were compared with published measurements on 103 pairs, whatever face was measured, and the conduction offsets on 40, many of them derived from measured gaps. They were 0.91 and 0.93 eV off (root mean square). Half of the valence offsets were within 0.38 eV, but 19 missed by over 1 eV, and the worst by 3.9 eV. Sorted afterwards, those with a face that is said to be made neutral by a partly filled plane, or with a warning of a field, did no better than predicting no change, and those with a gap of over 6 eV were about 1.2 eV off. The work and the dipole are unchecked. About a fifth of the library was added after this comparison: most of its magnets, ordered alloys and semimetals, every crystal of over 24 atoms, and those with Pr, Nd or a noble gas.", "properties": {"valence offset": {"bar": "missed, with a mean error in a change of 0.92 eV, against a bar of 0.35 and 1.76 for predicting no change", "least_change_taken_as_resolved": "0.95 eV"}, "conduction offset": {"bar": "missed, with a mean error in a change of 0.70 eV, against a bar of 0.35 and 1.42 for predicting no change", "least_change_taken_as_resolved": "0.95 eV"}}}, "known_limit": "Our DFT code often warns that a k-mesh, which is shifted off Γ, lacks the crystal's symmetry. For 107 bulk crystals with that warning, the HSE06 gaps were within 0.1 eV of VASP's. Its effect on the slabs is untested.", "warnings": ["Nothing tests how far the two crystals would react in time, or whether this interface could be grown. Other faces, endings or oxygen contents can give very different values."], "substrate": {"formula": "SrCaSi", "space_group": "Pnma", "lattice_lengths_A": [8.066, 4.911, 9.105], "face": "(001)", "cells_in_the_ending": 1, "outer_planes_before_relaxing": "Sr, CaSi at 0.8 Å, CaSi at 2.5 Å", "on_the_relaxed_bare_face": "each element's outermost atom lies at a depth of 0.0 Å for Sr, 0.8 Å for Si and 0.8 Å for Ca", "hse06_gap_eV": 0.84, "r2scan_rvv10_gap_without_spin_orbit_coupling_eV": 0.67, "spin_orbit_coupling_included": true, "bare_ionisation_energy_eV": 2.72, "bare_electron_affinity_eV": 1.88}, "film": {"formula": "K2HgO2", "space_group": "I4/mmm", "lattice_lengths_A": [3.856, 3.856, 13.988], "face": "(001)", "cells_in_the_ending": 1, "outer_planes_before_relaxing": "K, O at 0.4 Å, Hg at 2.4 Å", "on_the_relaxed_bare_face": "each element's outermost atom lies at a depth of 0.0 Å for K, 0.4 Å for O and 2.4 Å for Hg", "note": "The lattice lengths are the unstrained crystal's, and the bare levels the strained film's.", "hse06_gap_eV": 3.29, "r2scan_rvv10_gap_without_spin_orbit_coupling_eV": 2.36, "spin_orbit_coupling_included": true, "bare_ionisation_energy_eV": 3.84, "bare_electron_affinity_eV": 0.55}, "fit": "8 cells of K₂HgO₂(001) on 3 of SrCaSi(001), with [010] along [100], in 118.8 Å² and 210 atoms; the film is strained by +4.6% and −4.5% in the plane and +0.1% along its normal", "values": {"valence_offset_eV": -2.86, "conduction_offset_eV": -0.42, "work_of_separation_J_per_m2": 0.48, "shortest_distance_across_A": 2.45, "interface_dipole_eV": -1.75, "alignment": "staggered (type II), with the lower conduction edge in K₂HgO₂ and the higher valence edge in SrCaSi"}, "standard_errors": {}, "definitions": {"valence_offset_eV": "The film's valence edge less the substrate's.", "conduction_offset_eV": "The film's conduction edge less the substrate's.", "work_of_separation_J_per_m2": "The energy to part the interface into two relaxed slabs, with the film still strained.", "shortest_distance_across_A": "The shortest distance between an atom of the substrate and one of the film.", "interface_dipole_eV": "How far joining raises the film's levels against the substrate's, from where a common vacuum level puts them."}, "search": ["the learned potential PET-MAD, with D3's dispersion, relaxed 32 placings, and has a work of separation of 0.70 J/m² for this one", "SrCaSi ends, before relaxing and in one cell of its face, in Sr, CaSi at 0.8 Å, CaSi at 2.5 Å", "K₂HgO₂ ends, before relaxing and in one cell of its face, in K, O at 0.4 Å, Hg at 2.4 Å"], "other_endings": [], "bonding": "shortest distance across 2.45 Å (O–Sr, the film's atom first); contacts within 1.17 times their covalent radii and 0.7 Å of both atoms' shortest: O–Sr 3.4 per nm² at 2.45–2.62 Å, K–Sr 1.7 per nm² at 3.03–3.09 Å, K–Si 2.5 per nm² at 3.29–3.33 Å, K–Ca 2.5 per nm² at 3.69–3.79 Å", "structure": {"cell_A": [[0.0, 8.066, 0.0], [-14.733, 0.0, 0.0], [0.0, 0.0, 56.0]], "symbols": "Sr Si Ca Ca Si Sr Sr Si Ca Ca Si Sr Sr Si Ca Ca Si Sr Sr Si Ca Ca Si Sr Sr Si Ca Ca Si Sr Sr Si Ca Ca Si Sr Sr Si Ca Ca Si Sr Sr Si Ca Ca Si Sr Sr Si Ca Ca Si Sr Sr Si Ca Ca Si Sr Sr Si Ca Ca Si Sr Sr Si Ca Ca Si Sr Sr Si Ca Ca Si Sr Sr Si Ca Ca Si Sr Sr Si Ca Ca Si Sr K O Hg O K K O Hg O K K O Hg O K K O Hg O K K O Hg O K K O Hg O K K O Hg O K K O Hg O K K O Hg O K K O Hg O K K O Hg O K K O Hg O K K O Hg O K K O Hg O K K O Hg O K K O Hg O K K O Hg O K K O Hg O K K O Hg O K K O Hg O K K O Hg O K K O Hg O K K O Hg O K K O Hg O K", "substrate_atoms": 90, "positions_from_the_learned_potential_A": [[-6.14, 3.73, 6.86], [-8.6, 1.97, 7.67], [-8.6, 7.08, 7.68], [-6.14, 1.13, 9.13], [-6.14, 6.14, 9.29], [-8.59, 3.94, 10.07], [-8.59, 7.95, 11.35], [-6.14, 2.15, 12.02], [-6.14, 5.22, 12.31], [-8.59, 2.84, 13.66], [-8.59, 5.91, 13.95], [-6.14, 0.17, 14.62], [-6.14, 4.21, 15.91], [-8.59, 1.88, 16.57], [-8.59, 6.87, 16.86], [-6.14, 1.19, 18.21], [-6.14, 6.19, 18.51], [-8.59, 3.86, 19.17], [-8.59, 7.89, 20.46], [-6.14, 2.15, 21.13], [-6.14, 5.22, 21.42], [-8.59, 2.84, 22.77], [-8.59, 5.91, 23.06], [-6.11, 0.12, 23.78], [-6.12, 4.13, 25.09], [-8.59, 1.97, 25.82], [-8.55, 6.97, 25.93], [-6.07, 1.02, 27.4], [-6.14, 6.18, 27.34], [-8.7, 4.42, 28.31], [-1.23, 3.73, 6.86], [-3.68, 1.97, 7.67], [-3.69, 7.08, 7.68], [-1.23, 1.13, 9.13], [-1.23, 6.14, 9.29], [-3.68, 3.94, 10.07], [-3.68, 7.95, 11.35], [-1.23, 2.15, 12.02], [-1.23, 5.22, 12.31], [-3.68, 2.84, 13.66], [-3.68, 5.91, 13.95], [-1.23, 0.17, 14.62], [-1.23, 4.21, 15.91], [-3.68, 1.88, 16.57], [-3.68, 6.87, 16.86], [-1.23, 1.19, 18.21], [-1.23, 6.19, 18.51], [-3.68, 3.86, 19.17], [-3.68, 7.89, 20.46], [-1.23, 2.15, 21.13], [-1.23, 5.22, 21.42], [-3.68, 2.84, 22.77], [-3.68, 5.91, 23.06], [-1.26, 0.12, 23.78], [-1.24, 4.13, 25.09], [-3.69, 1.92, 25.77], [-3.68, 6.87, 25.98], [-1.3, 1.03, 27.4], [-1.23, 6.18, 27.35], [-3.69, 4.47, 28.71], [-11.05, 3.73, 6.86], [-13.51, 1.97, 7.67], [-13.51, 7.08, 7.68], [-11.05, 1.13, 9.13], [-11.05, 6.14, 9.29], [-13.51, 3.94, 10.07], [-13.5, 7.95, 11.35], [-11.05, 2.15, 12.02], [-11.05, 5.22, 12.31], [-13.51, 2.84, 13.66], [-13.51, 5.91, 13.95], [-11.05, 0.17, 14.62], [-11.05, 4.21, 15.91], [-13.51, 1.88, 16.57], [-13.51, 6.87, 16.86], [-11.05, 1.19, 18.21], [-11.05, 6.19, 18.51], [-13.51, 3.86, 19.17], [-13.51, 7.89, 20.46], [-11.05, 2.15, 21.13], [-11.05, 5.22, 21.42], [-13.51, 2.84, 22.77], [-13.51, 5.91, 23.06], [-11.05, 0.1, 23.77], [-11.05, 4.14, 25.01], [-13.52, 1.97, 25.82], [-13.55, 6.97, 25.93], [-11.05, 1.01, 27.36], [-11.05, 6.19, 27.25], [-13.4, 4.42, 28.31], [-7.37, 2.56, 49.14], [-5.52, 4.58, 48.73], [-9.21, 0.54, 46.75], [-9.22, 0.54, 44.78], [-7.38, 2.56, 44.4], [-9.22, 0.54, 42.16], [-7.38, 2.56, 41.77], [-7.38, 2.56, 39.78], [-7.38, 2.56, 37.79], [-9.22, 0.54, 37.4], [-7.38, 2.56, 35.16], [-5.54, 4.59, 34.59], [-9.21, 0.57, 32.85], [-9.21, 0.66, 30.86], [-7.31, 2.47, 30.66], [-3.68, 2.56, 49.14], [-1.84, 4.58, 48.73], [-5.53, 0.54, 46.75], [-5.54, 0.54, 44.78], [-3.69, 2.56, 44.4], [-5.53, 0.54, 42.16], [-3.69, 2.56, 41.77], [-3.69, 2.56, 39.78], [-3.69, 2.56, 37.79], [-5.53, 0.54, 37.4], [-3.69, 2.56, 35.16], [-1.85, 4.59, 34.59], [-5.59, 0.52, 32.88], [-5.59, 0.56, 30.89], [-3.69, 2.25, 30.79], [-0.0, 2.56, 49.14], [-12.89, 4.58, 48.73], [-1.85, 0.54, 46.75], [-1.86, 0.54, 44.78], [-0.01, 2.56, 44.4], [-1.85, 0.54, 42.16], [-0.01, 2.56, 41.77], [-0.01, 2.56, 39.78], [-0.01, 2.56, 37.79], [-1.85, 0.54, 37.4], [-0.01, 2.56, 35.16], [-12.91, 4.59, 34.61], [-1.78, 0.53, 32.88], [-1.78, 0.57, 30.89], [-0.07, 2.48, 30.65], [-11.05, 2.56, 49.14], [-9.21, 4.58, 48.73], [-12.9, 0.54, 46.75], [-12.91, 0.54, 44.78], [-11.06, 2.56, 44.4], [-12.9, 0.54, 42.16], [-11.06, 2.56, 41.77], [-11.06, 2.56, 39.78], [-11.06, 2.56, 37.79], [-12.9, 0.54, 37.4], [-11.06, 2.56, 35.16], [-9.22, 4.59, 34.62], [-12.9, 0.57, 32.84], [-12.88, 0.66, 30.86], [-11.05, 2.56, 30.77], [-7.37, 6.6, 49.14], [-5.52, 0.55, 48.73], [-9.21, 4.58, 46.75], [-9.22, 4.57, 44.78], [-7.38, 6.59, 44.4], [-9.22, 4.57, 42.16], [-7.38, 6.59, 41.77], [-7.38, 6.59, 39.78], [-7.38, 6.59, 37.79], [-9.22, 4.57, 37.4], [-7.38, 6.59, 35.16], [-5.55, 0.53, 34.83], [-9.13, 4.6, 32.66], [-9.08, 4.55, 30.65], [-7.33, 6.75, 30.44], [-3.68, 6.6, 49.14], [-1.84, 0.55, 48.73], [-5.53, 4.58, 46.75], [-5.54, 4.57, 44.78], [-3.69, 6.59, 44.4], [-5.53, 4.57, 42.16], [-3.69, 6.59, 41.77], [-3.69, 6.59, 39.78], [-3.69, 6.59, 37.79], [-5.53, 4.57, 37.4], [-3.69, 6.59, 35.16], [-1.85, 0.53, 34.83], [-5.39, 4.56, 32.63], [-5.28, 4.47, 30.62], [-3.68, 6.95, 30.41], [-0.0, 6.6, 49.14], [-12.89, 0.55, 48.73], [-1.85, 4.58, 46.75], [-1.86, 4.57, 44.78], [-0.01, 6.59, 44.4], [-1.85, 4.57, 42.16], [-0.01, 6.59, 41.77], [-0.01, 6.59, 39.78], [-0.01, 6.59, 37.79], [-1.85, 4.57, 37.4], [-0.01, 6.59, 35.16], [-12.91, 0.53, 34.81], [-1.99, 4.56, 32.63], [-2.09, 4.46, 30.62], [-0.04, 6.76, 30.43], [-11.05, 6.6, 49.14], [-9.21, 0.55, 48.73], [-12.9, 4.58, 46.75], [-12.91, 4.57, 44.78], [-11.06, 6.59, 44.4], [-12.9, 4.57, 42.16], [-11.06, 6.59, 41.77], [-11.06, 6.59, 39.78], [-11.06, 6.59, 37.79], [-12.9, 4.57, 37.4], [-11.06, 6.59, 35.16], [-9.21, 0.53, 34.81], [-12.98, 4.6, 32.66], [-13.03, 4.55, 30.65], [-11.05, 6.73, 30.52]], "relaxed_positions_A": [[-6.14, 3.73, 6.86], [-8.6, 1.97, 7.67], [-8.6, 7.08, 7.68], [-6.14, 1.13, 9.13], [-6.14, 6.14, 9.29], [-8.59, 3.94, 10.07], [-8.59, 7.95, 11.35], [-6.14, 2.15, 12.02], [-6.14, 5.22, 12.31], [-8.59, 2.84, 13.66], [-8.59, 5.91, 13.95], [-6.14, 0.17, 14.62], [-6.14, 4.21, 15.91], [-8.59, 1.88, 16.57], [-8.59, 6.87, 16.86], [-6.14, 1.19, 18.21], [-6.14, 6.19, 18.51], [-8.59, 3.86, 19.17], [-8.59, 7.89, 20.46], [-6.14, 2.15, 21.13], [-6.14, 5.22, 21.42], [-8.59, 2.84, 22.77], [-8.59, 5.91, 23.06], [-6.11, 0.13, 23.71], [-6.12, 4.17, 25.04], [-8.58, 1.99, 25.79], [-8.55, 6.99, 25.92], [-6.09, 1.06, 27.31], [-6.13, 6.19, 27.38], [-8.71, 4.43, 28.27], [-1.23, 3.73, 6.86], [-3.68, 1.97, 7.67], [-3.69, 7.08, 7.68], [-1.23, 1.13, 9.13], [-1.23, 6.14, 9.29], [-3.68, 3.94, 10.07], [-3.68, 7.95, 11.35], [-1.23, 2.15, 12.02], [-1.23, 5.22, 12.31], [-3.68, 2.84, 13.66], [-3.68, 5.91, 13.95], [-1.23, 0.17, 14.62], [-1.23, 4.21, 15.91], [-3.68, 1.88, 16.57], [-3.68, 6.87, 16.86], [-1.23, 1.19, 18.21], [-1.23, 6.19, 18.51], [-3.68, 3.86, 19.17], [-3.68, 7.89, 20.46], [-1.23, 2.15, 21.13], [-1.23, 5.22, 21.42], [-3.68, 2.84, 22.77], [-3.68, 5.91, 23.06], [-1.25, 0.13, 23.71], [-1.25, 4.17, 25.04], [-3.68, 1.94, 25.76], [-3.68, 6.9, 25.96], [-1.28, 1.06, 27.31], [-1.24, 6.19, 27.38], [-3.68, 4.46, 28.63], [-11.05, 3.73, 6.86], [-13.51, 1.97, 7.67], [-13.51, 7.08, 7.68], [-11.05, 1.13, 9.13], [-11.05, 6.14, 9.29], [-13.51, 3.94, 10.07], [-13.5, 7.95, 11.35], [-11.05, 2.15, 12.02], [-11.05, 5.22, 12.31], [-13.51, 2.84, 13.66], [-13.51, 5.91, 13.95], [-11.05, 0.17, 14.62], [-11.05, 4.21, 15.91], [-13.51, 1.88, 16.57], [-13.51, 6.87, 16.86], [-11.05, 1.19, 18.21], [-11.05, 6.19, 18.51], [-13.51, 3.86, 19.17], [-13.51, 7.89, 20.46], [-11.05, 2.15, 21.13], [-11.05, 5.22, 21.42], [-13.51, 2.84, 22.77], [-13.51, 5.91, 23.06], [-11.05, 0.1, 23.71], [-11.05, 4.19, 24.96], [-13.52, 1.99, 25.79], [-13.55, 6.99, 25.93], [-11.05, 1.06, 27.26], [-11.05, 6.22, 27.25], [-13.4, 4.43, 28.27], [-7.37, 2.56, 49.2], [-5.52, 4.57, 48.78], [-9.21, 0.54, 46.8], [-9.22, 0.53, 44.83], [-7.37, 2.55, 44.45], [-9.22, 0.53, 42.21], [-7.37, 2.55, 41.82], [-7.37, 2.55, 39.83], [-7.37, 2.55, 37.84], [-9.22, 0.53, 37.45], [-7.37, 2.55, 35.21], [-5.53, 4.58, 34.67], [-9.21, 0.55, 32.95], [-9.21, 0.6, 30.99], [-7.29, 2.42, 30.64], [-3.68, 2.56, 49.2], [-1.84, 4.57, 48.78], [-5.53, 0.54, 46.8], [-5.54, 0.53, 44.83], [-3.69, 2.55, 44.45], [-5.53, 0.53, 42.21], [-3.69, 2.55, 41.82], [-3.69, 2.55, 39.83], [-3.69, 2.55, 37.84], [-5.53, 0.53, 37.45], [-3.69, 2.55, 35.21], [-1.85, 4.58, 34.67], [-5.57, 0.52, 32.99], [-5.57, 0.53, 31.03], [-3.69, 2.24, 30.78], [0.0, 2.56, 49.2], [-12.89, 4.57, 48.78], [-1.84, 0.54, 46.8], [-1.85, 0.53, 44.83], [-0.01, 2.55, 44.45], [-1.85, 0.53, 42.21], [-0.01, 2.55, 41.82], [-0.01, 2.55, 39.83], [-0.01, 2.55, 37.84], [-1.85, 0.53, 37.45], [-0.01, 2.55, 35.21], [-12.9, 4.58, 34.65], [-1.81, 0.52, 32.99], [-1.8, 0.53, 31.03], [-0.08, 2.42, 30.63], [-11.05, 2.56, 49.2], [-9.21, 4.57, 48.78], [-12.89, 0.54, 46.8], [-12.9, 0.53, 44.83], [-11.06, 2.55, 44.45], [-12.9, 0.53, 42.21], [-11.06, 2.55, 41.82], [-11.06, 2.55, 39.83], [-11.06, 2.55, 37.84], [-12.9, 0.53, 37.45], [-11.06, 2.55, 35.21], [-9.22, 4.58, 34.65], [-12.9, 0.55, 32.95], [-12.9, 0.6, 30.99], [-11.05, 2.49, 30.66], [-7.37, 6.59, 49.2], [-5.52, 0.54, 48.78], [-9.21, 4.57, 46.8], [-9.22, 4.57, 44.83], [-7.37, 6.58, 44.45], [-9.22, 4.57, 42.21], [-7.37, 6.58, 41.82], [-7.37, 6.58, 39.83], [-7.37, 6.58, 37.84], [-9.22, 4.57, 37.45], [-7.37, 6.58, 35.21], [-5.54, 0.53, 34.95], [-9.14, 4.55, 32.68], [-9.09, 4.48, 30.68], [-7.3, 6.72, 30.46], [-3.68, 6.59, 49.2], [-1.84, 0.54, 48.78], [-5.53, 4.57, 46.8], [-5.54, 4.57, 44.83], [-3.69, 6.58, 44.45], [-5.53, 4.57, 42.21], [-3.69, 6.58, 41.82], [-3.69, 6.58, 39.83], [-3.69, 6.58, 37.84], [-5.53, 4.57, 37.45], [-3.69, 6.58, 35.21], [-1.84, 0.53, 34.95], [-5.39, 4.54, 32.69], [-5.29, 4.44, 30.7], [-3.68, 6.94, 30.38], [0.0, 6.59, 49.2], [-12.89, 0.54, 48.78], [-1.84, 4.57, 46.8], [-1.85, 4.57, 44.83], [-0.01, 6.58, 44.45], [-1.85, 4.57, 42.21], [-0.01, 6.58, 41.82], [-0.01, 6.58, 39.83], [-0.01, 6.58, 37.84], [-1.85, 4.57, 37.45], [-0.01, 6.58, 35.21], [-12.9, 0.53, 34.92], [-1.98, 4.54, 32.69], [-2.08, 4.44, 30.7], [-0.07, 6.72, 30.46], [-11.05, 6.59, 49.2], [-9.21, 0.54, 48.78], [-12.89, 4.57, 46.8], [-12.9, 4.57, 44.83], [-11.06, 6.58, 44.45], [-12.9, 4.57, 42.21], [-11.06, 6.58, 41.82], [-11.06, 6.58, 39.83], [-11.06, 6.58, 37.84], [-12.9, 4.57, 37.45], [-11.06, 6.58, 35.21], [-9.21, 0.53, 34.92], [-12.97, 4.55, 32.68], [-13.01, 4.48, 30.68], [-11.05, 6.72, 30.5]], "largest_force_eV_per_A": 0.059}, "run_times": ["structure search with the learned potential PET-MAD and D3 (210 atoms): 361 s on 16 vCPUs (AMD EPYC).", "r²SCAN+rVV10 potentials and edges of a bulk crystal in our DFT code, 2 runs (5 to 12 atoms): 6 to 7 s each on 16 vCPUs (AMD EPYC).", "HSE06 band edges of a bulk crystal in our DFT code, 2 runs (5 to 12 atoms): 9 to 10 s each on 16 vCPUs (AMD EPYC).", "r²SCAN+rVV10 relaxation of a slab in our DFT code, 3 runs (90 to 210 atoms): 78 to 2,069 s each on 16 vCPUs (AMD EPYC, Intel Xeon).", "r²SCAN+rVV10 single point of a slab in our DFT code (210 atoms): 400 s on 60 vCPUs (Intel Xeon).", "r²SCAN+rVV10 single point of a slab in our DFT code, 2 runs (90 to 120 atoms): 111 to 137 s each on 16 vCPUs (AMD EPYC, Intel Xeon)."]}